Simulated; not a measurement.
{"formula": "Ba4LaRu3O12", "space_group": "Cm", "property": "altermagnetism and spin splitting", "method": {"name": "r²SCAN", "program": "dft", "known_error": "Its classing of a given order agreed with a second analysis for all 137 antiferromagnets in our tests, so it is as sure as the calculated order and structure."}, "notes": ["These values belong to the calculated collinear order, which may well not be the real one, and another order would have others.", "The remaining notes are on the crystal's structure and ground state.", "The crystal's structure is within 0.1 Å of space group C2/m.", "r²SCAN can choose the wrong magnetic order, or give one to a crystal that really has none."], "caution": "The crystal's structure or ground state is in some doubt; see the notes after the results.", "values": {"is_altermagnet": false, "largest_spin_moment_within_a_sphere_μB": 1.3}, "structure": {"cell": {"a": 10.336, "b": 5.917, "c": 10.476, "beta": 107.95}, "sites": [["Ba", "2a", 0, 0, 0], ["Ba", "2a", 0.1516, 0, 0.4366], ["Ba", "2a", 0.4089, 0, 0.2294], ["Ba", "2a", 0.5641, 0, 0.6689], ["La", "2a", 0.2819, 0, 0.8345], ["Ru", "2a", 0.6879, 0, 0.0814], ["Ru", "2a", 0.7809, 0, 0.333], ["Ru", "2a", 0.8761, 0, 0.5871], ["O", "2a", 0.0688, 0, 0.6703], ["O", "2a", 0.4951, 0, 0.9989], ["O", "2a", 0.6772, 0, 0.4716], ["O", "2a", 0.8869, 0, 0.1966], ["O", "4b", 0.1625, 0.2635, 0.2163], ["O", "4b", 0.217, 0.2687, 0.9659], ["O", "4b", 0.3473, 0.2685, 0.7018], ["O", "4b", 0.402, 0.2685, 0.4513]], "relaxed_in": "r²SCAN", "starting_structure": "a guess, made by putting other elements into another crystal's structure, and relaxing or resizing it with learned potentials"}, "ground_state": {"method": "r²SCAN", "program": "dft", "energy_above_hull_meV_per_atom": 5, "magnetic_order": "antiferromagnetic", "kind_of_order_is_decided_in_this_method": false}, "notes_on_the_results": {"notes": ["In the calculated order, spins are parallel out to 2.51 Å, and opposed in all of the Ru2–Ru3 pairs at 2.54 Å. An element's sites are numbered as they come in the structure. The real crystal's pattern can be another.", "It isn't an altermagnet, since a translation takes one spin's atoms to the other's, which makes the two spins' bands the same at every k-point. None of the orders that were searched is one.", "The remaining notes are on the crystal's structure and ground state.", "The crystal's relaxation began in space group R-3m with 20 atoms in the primitive cell, and didn't keep that symmetry.", "The magnetic order is undecided, since the lowest states are too close to rank with confidence.", "The gap depends on the order: in r²SCAN and on the same k-points, another state, with a net moment of 1.0 μB per formula unit, has a gap that is 0.07 eV narrower.", "Without a U, the gap in r²SCAN of a compound with moments on an open d shell can be several times too narrow.", "The ground state leaves out spin–orbit coupling, which is strong on Ru, and can change or remove the moments, and with them the order and any gap."]}}